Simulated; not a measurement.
{"property": "segregation of a dopant, solute or vacancy to a planar fault", "host": "GaP", "host_structure": "zinc-blende", "fault": "intrinsic stacking fault on (1 1 1)", "guest": "Sb on a site of Ga, neutral", "series": ["Guests on sites of Ga at the intrinsic stacking fault on (1 1 1) in zinc-blende GaP"], "definition": "A segregation energy is that of the cell with the guest at a site, less that with it at the reference, 12.2 Å from the fault's middle. A negative one means that the fault binds the guest. The record is for this charge alone, which needn't be the stable one.", "method": "r²SCAN in VASP 6.6.1, with plane waves and PAW, in a fixed periodic cell of 192 sites, in which the faults lie 25 Å apart and the guest 13.4 Å from its images. The learned potential PET-MAD, which knows no charge, relaxed 24 starts, with the guest or its neighbours pushed off each site. r²SCAN relaxed every atom, from each ideal site, and from six pushes of the guest or a neighbour, shaken and without symmetry. It took the PAW files P, Ga and Sb_GW, and our own optimiser moved the atoms. Any Bader charges are critic2's, on VASP's grid, and any moments are within the PAW spheres. The plane waves had a cutoff of 350 eV, with Gaussian smearing of 0.01 eV, and energies are taken to zero width. The k-mesh was 2×2×1, shifted off Γ. Each final structure was run with and without spin, unless it had closed shells and a gap of over 0.4 eV, and the lower state kept. HSE06 and PBEsol repeated the main sites as single points on r²SCAN's structures, at 350 and 350 eV. The structures were scaled by 1.001 for PBEsol, which brings the pure host to that functional's own volume. HSE06 began from r²SCAN's spin, at the one k-point (¼, ¼, ¼) and with a coarser grid for the orbitals, and its energies add r²SCAN's change from those to its own mesh and grid. There is no spin–orbit coupling, and no vibration or temperature. Neighbours are listed out to 2.89 Å, or to 1.22 times the nearest one's distance if that is more. The clean fault's and the perfect crystal's values are from smaller cells, with their own meshes and cutoffs.", "known_errors": "No segregation energy has been checked against a measurement. Wider or longer cells moved ten guests' energies by 0.003 eV (3%) on average, and at most by 0.019. A search with about three times the starts, and harder shakes, changed one of 32 cases drawn at random by over 0.01 eV: an interstitial H, by 0.08. None of those guests had a lone pair. Any checks and tests that are quoted were made in another program, our DFT code, on like cells. On 33 cases in semiconductors, the two programs' segregation energies differed on average by 0.005 eV (2%) in r²SCAN and 0.004 (2%) in HSE06, and at most by 0.04 of 1.5 eV.", "segregation_energy_on_the_site_nearest_the_fault's_middle_eV": {"r2SCAN": -0.281, "HSE06": -0.264, "PBEsol": -0.275}, "agreement": "The methods agree on the sign. They span 0.017, or 6% of their mean size.", "sites": [{"height_ang": 0.4, "segregation_energy_eV": {"r2SCAN": -0.281, "HSE06": -0.264, "PBEsol": -0.275}, "r2SCAN": {"without_the_guest": {"stacking": "hexagonal", "neighbours_ang": "3 P at 2.369, 1 P at 2.377"}, "neighbours_ang": "3 P at 2.654, 1 P at 2.658", "move_off_the_site_ang": 0.07, "bader_charge_e": 0.8, "gap_on_a_mesh_that_misses_the_band_edges_eV": 0.84}}, {"height_ang": -2.78, "segregation_energy_eV": {"r2SCAN": -0.043, "HSE06": -0.041, "PBEsol": -0.041}, "r2SCAN": {"without_the_guest": {"stacking": "hexagonal", "neighbours_ang": "3 P at 2.369, 1 P at 2.377"}, "neighbours_ang": "2 P at 2.650, 1 P at 2.657, 1 P at 2.666", "move_off_the_site_ang": 0.02, "bader_charge_e": 0.8, "gap_on_a_mesh_that_misses_the_band_edges_eV": 0.69}}, {"height_ang": 3.57, "segregation_energy_eV": {"r2SCAN": -0.196}, "r2SCAN": {"without_the_guest": {"stacking": "cubic", "neighbours_ang": "4 P at 2.368"}, "neighbours_ang": "1 P at 2.632, 1 P at 2.655, 2 P at 2.665", "move_off_the_site_ang": 0.1, "bader_charge_e": 0.8, "gap_on_a_mesh_that_misses_the_band_edges_eV": 0.84}}, {"height_ang": -5.94, "segregation_energy_eV": {"r2SCAN": 0.02}, "r2SCAN": {"without_the_guest": {"stacking": "cubic", "neighbours_ang": "4 P at 2.367"}, "neighbours_ang": "3 P at 2.653, 1 P at 2.657", "move_off_the_site_ang": 0.01, "bader_charge_e": 0.8, "gap_on_a_mesh_that_misses_the_band_edges_eV": 0.7}}, {"height_ang": 9.88, "segregation_energy_eV": {"r2SCAN": -0.005}, "r2SCAN": {"without_the_guest": {"stacking": "cubic", "neighbours_ang": "4 P at 2.367"}, "neighbours_ang": "2 P at 2.644, 1 P at 2.647, 1 P at 2.689", "move_off_the_site_ang": 0.05, "bader_charge_e": 0.7, "gap_on_a_mesh_that_misses_the_band_edges_eV": 0.72}}, {"height_ang": -12.25, "role": "the reference", "stands_at_eV": 0.0, "r2SCAN": {"without_the_guest": {"stacking": "cubic", "neighbours_ang": "4 P at 2.367"}, "neighbours_ang": "2 P at 2.642, 1 P at 2.649, 1 P at 2.693", "move_off_the_site_ang": 0.06, "bader_charge_e": 0.7, "gap_on_a_mesh_that_misses_the_band_edges_eV": 0.73}}], "change_in_the_fault's_energy_for_each_percent_of_those_sites_mJ_per_m2": {"about": "It's an estimate for dilute guests spread at random, with no segregation. One part sums the energies on the 4 atomic planes of Ga nearest the fault, and is uncertain by about 0.2, from the reference alone. The other is from the fault's own stress, as each per cent changes the lattice by +0.146%, taken as alike along all axes.", "r2SCAN": -5.0, "its_parts": {"from_the_sites": -6.2, "from_the_lattice": 1.2}}, "relaxation_volume_at_the_reference_from_the_cell's_pressure_r2SCAN_ang3": 17.9, "clean_fault_r2SCAN": {"energy_mJ_per_m2": 45.1, "expansion_along_the_normal_ang": 0.031, "volume_for_each_site_ang3": 20.44}, "perfect_crystal_r2SCAN": {"space_group": "F-43m (216)", "unstrained_cell_to_which_the_indices_refer": {"a_ang": 5.466, "b_ang": 5.466, "c_ang": 5.466, "alpha": 90.0, "beta": 90.0, "gamma": 90.0}, "bulk_modulus_at_fixed_shape_and_sites_GPa": 91, "unstrained_gap_on_its_own_denser_mesh_eV": 1.9}, "structures_r2SCAN": {"about": "The atoms are those nearest the guest, in Å from it, with z along the fault's normal.", "cell_ang": [[11.596, -6.695, 0.0], [0.0, 13.39, 0.0], [0.0, 0.0, 25.28]], "at_a_height_of_0.4_ang": ["Sb 0.000 0.000 0.000", "P -0.002 0.000 2.653", "P -2.187 -1.261 -0.819", "P -0.003 2.526 -0.820", "P 2.189 -1.265 -0.821", "P -0.001 0.000 -3.850", "Ga 1.979 -1.143 -3.158", "Ga -1.981 -1.142 -3.158", "Ga -0.002 2.286 -3.158", "Ga 1.970 3.412 0.073", "Ga 3.940 0.001 0.073", "Ga -1.970 -3.413 0.075", "Ga 1.969 -3.416 0.074", "Ga -3.942 0.002 0.075", "Ga -1.974 3.414 0.074", "Ga 1.965 -1.136 3.271", "Ga -0.002 2.270 3.272", "Ga -1.968 -1.136 3.272"], "at_the_reference": ["Sb 0.000 0.000 0.000", "P -2.126 1.245 -0.951", "P 2.127 1.246 -0.953", "P 0.000 -2.467 -0.965", "P 0.000 0.022 2.693", "Ga -1.974 -1.123 3.179", "Ga 1.974 -1.123 3.178", "Ga -1.962 -3.382 -0.058", "Ga 1.962 -3.383 -0.058", "Ga 3.916 0.013 -0.056", "Ga -3.917 0.012 -0.056", "Ga 0.000 2.301 3.181", "Ga 1.956 3.410 -0.055", "Ga -1.957 3.411 -0.055", "Ga 0.000 -2.257 -3.295", "Ga -1.960 1.145 -3.287", "Ga 1.960 1.146 -3.289"]}, "run_times": ["r²SCAN relaxation of the perfect crystal, in VASP (2 atoms): 101 s on 16 vCPUs (AMD EPYC).", "r²SCAN relaxation of a fault, with single points of it and of the perfect crystal, in VASP (16 atoms): 379 s on 32 vCPUs (AMD EPYC).", "a search of a guest's sites and forms on the learned potential PET-MAD (192 atoms): 91 s on 16 vCPUs (AMD EPYC).", "r²SCAN runs of the wide cell without a guest, in VASP, 2 runs (192 atoms): 468 to 2,044 s each on 32 vCPUs (AMD EPYC).", "r²SCAN relaxation and single point of a guest at one site, in VASP, 42 runs (192 atoms): 1,823 to 6,610 s each on 32 vCPUs (AMD EPYC, Intel Xeon).", "HSE06 single points on r²SCAN's structures, in VASP, 3 runs (192 atoms): 2,007 to 2,569 s each on 32 vCPUs (AMD EPYC, Intel Xeon).", "PBEsol search for the perfect crystal's volume, in VASP (2 atoms): 11 s on 16 vCPUs (AMD EPYC).", "PBEsol single points on r²SCAN's structures, in VASP, 3 runs (192 atoms): 223 to 262 s each on 32 vCPUs (AMD EPYC)."]}